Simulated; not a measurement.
{"title": "Ordered monolayers of R–SO₃H (R = 1H,1H,2H,2H-perfluorodecyl) on bare Al(111)", "method": "Plane-wave PAW DFT in VASP 6.6.1, at 0 K with no vibrations. rev-vdW-DF2 relaxed the structures, and r²SCAN+rVV10, optB88-vdW and BEEF-vdW are single points on those. The three vdW-DFs use VASP's recommended PAW datasets at 500 eV, and r²SCAN+rVV10 harder ones at 600 eV. The single points have real-space projectors, a dipole correction and on a metal a finer mesh of k-points than the relaxations. Smearing is Gaussian, of 0.15 eV on a metal and otherwise 0.03, and energies are extrapolated to none. At each density, rigid molecules with extended chains were packed from random starts, the learned potential PET-MAD-S with D3 relaxed and varied the best of those, and DFT relaxed the lowest few. The free molecule is the lowest of up to four conformers, with its chain extended.", "known_errors": "This kind of calculation missed our marks against measured monolayers, each of which was compared at its measured density, or else at the one with the lowest energy per molecule. For 33 layers the change of work function was off by 0.5 to 0.6 eV (69 to 87%, by the functional), mostly too negative, which is about as poor as guessing one value. Only 8 of those were measured from a clean face, and there rev-vdW-DF2 was off by 0.4 eV (56%). The tilts of 22 were off by 23° (109%), mostly too large. The thicknesses of 13 were off by 18%, and the densities of 18 by 19%, both mostly too small. The energies are unchecked. A second, harder search of 55 random layers found a packing over 0.1 eV lower for 3 of them, by up to 0.3 eV (16%). It moved their changes of work function, which depend strongly on the packing, by about 0.14 eV (12%) on average, and by up to 1.6 eV. Finer k-points moved 16 layers' energies by at most 0.02 eV (0.3% on average). The layer is a perfect crystal with at most three molecules in its cell, on a flat face. So small a cell can space the heads unevenly, which overstates a layer's crowding. A real layer has disordered chains, domains and pinholes, and may rebuild the face, as thiolates do on Cu, Ag and Au by binding adatoms. The search started from the stated form of the head, with acidic protons free to move, so another form may be lower. No barrier to forming the layer, or to its falling apart, was calculated. The energies leave out the entropy that a gas loses on binding, and any solvent, so they don't by themselves say which density forms. ", "face": {"name": "bare Al(111)", "made": "The slab was cut from the bulk crystal, with 4 atomic layers. The lowest 2 are held at the bulk's places. It keeps the lattice constants of r²SCAN+rVV10, and was relaxed again in each layer's own cell.", "known_error": "This slab is thin: in single points with six more planes, three layers bound 0.05 to 0.14 eV (3 to 4%) more weakly, and their changes of work function were up to 0.1 eV (8%) more negative."}, "molecule": {"formula": "C₁₀H₅F₁₇O₃S", "smiles": "OS(=O)(=O)CCC(F)(F)C(F)(F)C(F)(F)C(F)(F)C(F)(F)C(F)(F)C(F)(F)C(F)(F)F", "R": "1H,1H,2H,2H-perfluorodecyl"}, "equation": "R–SO₃H → RSO₃* + ½ H₂", "notation": "* marks what is on the face, and a negative energy is downhill from the clean face and the gas. A tilt is from the face's normal, and the thickness runs from the clean face's highest atom to each molecule's highest, both other than H, and is averaged over the cell's molecules. The change of work function is that of the vacuum level over the face, against that under the slab.", "layers": [{"molecules_per_nm²": 3.63, "area_per_molecule_Å²": 27.6, "molecules_in_the_cell": 1, "k_points": "8×8", "energy_of_the_equation_per_molecule_eV": {"rev-vdW-DF2": -2.8, "r²SCAN+rVV10": -3.03, "optB88-vdW": -3.5, "BEEF-vdW": -2.86}, "energy_per_area_in_rev-vdW-DF2_eV_per_nm²": -10.2, "change_of_work_function_eV": {"rev-vdW-DF2": 0.73, "r²SCAN+rVV10": 0.69, "optB88-vdW": 0.78, "BEEF-vdW": 0.84}, "work_function_of_the_clean_slab_eV": {"rev-vdW-DF2": 4.27, "r²SCAN+rVV10": 4.17, "optB88-vdW": 4.23, "BEEF-vdW": 4.28}, "tilt_of_each_tail_degrees": [29], "thickness_Å": 15.0, "gauche_bonds_within_the_cell's_tails": 0, "each_molecule's_bonds_to_the_face_Å": ["O–Al 1.93, O–Al 1.95"], "packings_relaxed_with_the_potential": 68, "DFT's_other_packings_above_it_eV_per_molecule": [0.14]}, {"molecules_per_nm²": 2.9, "area_per_molecule_Å²": 34.4, "molecules_in_the_cell": 1, "k_points": "6×9", "energy_of_the_equation_per_molecule_eV": {"rev-vdW-DF2": -2.67, "r²SCAN+rVV10": -2.78, "optB88-vdW": -3.32, "BEEF-vdW": -2.68}, "energy_per_area_in_rev-vdW-DF2_eV_per_nm²": -7.7, "change_of_work_function_eV": {"rev-vdW-DF2": 0.08, "r²SCAN+rVV10": 0.0, "optB88-vdW": 0.11, "BEEF-vdW": 0.17}, "work_function_of_the_clean_slab_eV": {"rev-vdW-DF2": 4.24, "r²SCAN+rVV10": 4.13, "optB88-vdW": 4.2, "BEEF-vdW": 4.26}, "tilt_of_each_tail_degrees": [46], "thickness_Å": 13.6, "gauche_bonds_within_the_cell's_tails": 0, "each_molecule's_bonds_to_the_face_Å": ["O–Al 1.94, O–Al 1.99"], "packings_relaxed_with_the_potential": 80, "DFT's_other_packings_above_it_eV_per_molecule": [0.03, 0.15]}, {"molecules_per_nm²": 2.42, "area_per_molecule_Å²": 41.3, "molecules_in_the_cell": 1, "k_points": "5×8", "energy_of_the_equation_per_molecule_eV": {"rev-vdW-DF2": -2.61, "r²SCAN+rVV10": -2.76, "optB88-vdW": -3.26, "BEEF-vdW": -2.62}, "energy_per_area_in_rev-vdW-DF2_eV_per_nm²": -6.3, "change_of_work_function_eV": {"rev-vdW-DF2": 0.1, "r²SCAN+rVV10": 0.06, "optB88-vdW": 0.14, "BEEF-vdW": 0.19}, "work_function_of_the_clean_slab_eV": {"rev-vdW-DF2": 4.26, "r²SCAN+rVV10": 4.18, "optB88-vdW": 4.23, "BEEF-vdW": 4.29}, "tilt_of_each_tail_degrees": [57], "thickness_Å": 11.4, "gauche_bonds_within_the_cell's_tails": 0, "each_molecule's_bonds_to_the_face_Å": ["O–Al 1.94, O–Al 1.98"], "packings_relaxed_with_the_potential": 80}], "between_the_densities": {"molecules_per_nm²_with_the_lowest_energy_per_molecule": {"rev-vdW-DF2": 3.63, "r²SCAN+rVV10": 3.63, "optB88-vdW": 3.63, "BEEF-vdW": 3.63}, "one_density_is_within_0.05_eV_of_the_lowest_in_every_method": true, "energy_of_each_added_molecule_eV": {"from 2.42 to 2.90 per nm²": {"rev-vdW-DF2": -3.0, "r²SCAN+rVV10": -2.9, "optB88-vdW": -3.6, "BEEF-vdW": -3.0}, "from 2.90 to 3.63 per nm²": {"rev-vdW-DF2": -3.4, "r²SCAN+rVV10": -4.0, "optB88-vdW": -4.2, "BEEF-vdW": -3.6}}, "note": "An added molecule's energy is a small difference between two layers, which magnifies their errors several times."}, "structure_of_one_layer": {"molecules_per_nm²": 3.63, "cell_Å": [[2.82, 4.885, 0.0], [-2.82, 4.885, 0.0], [0.0, 0.0, 42.0]], "atoms_Å": ["Al -1.41 4.07 1.00 held", "Al 0.00 3.26 3.30 held", "Al 1.41 2.45 5.65", "Al 0.00 6.54 7.93", "Al 0.00 1.63 1.00 held", "Al -1.41 5.70 3.30 held", "Al -0.00 4.87 5.68", "Al 1.39 4.09 8.29", "Al 0.00 6.51 1.00 held", "Al 1.41 5.70 3.30 held", "Al 0.01 -0.03 5.70", "Al -1.40 4.11 8.38", "Al 1.41 4.07 1.00 held", "Al 0.00 8.14 3.30 held", "Al -1.41 2.45 5.65", "Al -0.01 1.68 7.94", "O 1.20 9.06 10.32", "S -0.07 8.95 11.13", "O -1.26 8.90 10.21", "O -0.04 7.86 12.07", "C -0.28 10.51 11.98", "C 0.52 10.64 13.27", "C -0.08 11.77 14.09", "F 0.00 12.97 13.41", "F -1.42 11.52 14.30", "C 0.58 11.96 15.49", "F 0.43 10.78 16.18", "F 1.91 12.18 15.30", "C 0.01 13.14 16.36", "F 0.32 14.31 15.72", "F -1.34 13.02 16.43", "C 0.57 13.21 17.83", "F 1.93 13.28 17.77", "F 0.21 12.06 18.48", "C 0.04 14.43 18.66", "F -1.32 14.36 18.72", "F 0.41 15.58 18.02", "C 0.59 14.50 20.14", "F 0.27 13.34 20.78", "F 1.95 14.63 20.09", "C 0.02 15.69 20.98", "F -1.33 15.55 21.09", "F 0.30 16.87 20.35", "C 0.58 15.81 22.44", "F 0.33 14.68 23.15", "F 1.91 16.04 22.44", "F -0.04 16.84 23.04", "H -0.04 11.30 11.24", "H -1.36 10.55 12.17", "H 0.45 9.71 13.86", "H 1.58 10.86 13.08"]}, "run_times": ["rev-vdW-DF2 relaxation of a molecule in VASP, with the learned potential PET-MAD-S choosing the steps, 3 runs (36 atoms): 554 to 1,291 s each on 32 vCPUs (AMD EPYC).", "single points of a molecule in VASP, in rev-vdW-DF2, optB88-vdW, BEEF-vdW (36 atoms): 1,272 s on 32 vCPUs (AMD EPYC).", "single points of a molecule in VASP, in r²SCAN+rVV10 (36 atoms): 409 s on 32 vCPUs (Intel Xeon).", "rev-vdW-DF2 relaxation of a molecule in VASP, with the learned potential PET-MAD-S choosing the steps (2 atoms): 160 s on 8 vCPUs (AMD EPYC).", "single points of a molecule in VASP, in rev-vdW-DF2, optB88-vdW, BEEF-vdW (2 atoms): 206 s on 8 vCPUs (AMD EPYC).", "single points of a molecule in VASP, in r²SCAN+rVV10 (2 atoms): 183 s on 8 vCPUs (AMD EPYC).", "search over packings with the learned potential PET-MAD-S and D3, 3 runs (51 to 59 atoms): 352 to 362 s each on 16 vCPUs (AMD EPYC).", "rev-vdW-DF2 relaxation in VASP, with the learned potential PET-MAD-S choosing the steps, 9 runs (51 to 59 atoms): 672 to 6,244 s each on 32 vCPUs (AMD EPYC, Intel Xeon).", "rev-vdW-DF2 relaxation in VASP, with the learned potential PET-MAD-S choosing the steps, 8 runs (16 to 24 atoms): 446 to 653 s each on 16 vCPUs (AMD EPYC, Intel Xeon).", "single points in VASP, in rev-vdW-DF2, optB88-vdW, BEEF-vdW, 4 runs (51 to 59 atoms): 1,400 to 1,856 s each on 32 vCPUs (AMD EPYC).", "single points in VASP, in rev-vdW-DF2, optB88-vdW, BEEF-vdW, 4 runs (16 to 24 atoms): 544 to 916 s each on 16 vCPUs (AMD EPYC).", "single points in VASP, in r²SCAN+rVV10, 6 runs (16 to 59 atoms): 755 to 2,981 s each on 32 vCPUs (AMD EPYC).", "single points in VASP, in rev-vdW-DF2, with spin, 3 runs (51 to 59 atoms): 593 to 674 s each on 32 vCPUs (AMD EPYC, Intel Xeon)."]}